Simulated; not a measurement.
{"material": "Ccce AuSn₄(010) on Imma SiB₃(100)", "family": "metals on semiconductors and insulators", "design": {"substrate": "SiB3", "film": "AuSn4", "fit": 1}, "method": "One abrupt interface between two stoichiometric slabs in vacuum, at 0 K, with the film strained to the substrate. Indices are on the axes of each space group's standard setting. Each crystal was relaxed beforehand in r²SCAN+rVV10 in VASP. The learned potential PET-MAD ranked its faces and endings, and with D3 chose the arrangement, and but for magnetic metals and some other magnets set the film's thinning and inner displacements and each slab's far face, which DFT holds as they are. r²SCAN+rVV10 in our DFT code (PAW, 480 eV, dipole correction) relaxed up to 6 Å on each side of the interface, and the same atoms of each slab alone, for up to three pairs of endings. The values are those of the pair with the highest work of separation less the cost of its two cuts, which is the potential's less what the bare slabs gain in DFT. Band edges are those of the unstrained bulk crystals in HSE06, plus any spin–orbit shift from r²SCAN in VASP, lined up by the atoms' potentials in each slab's middle, and followed to the interface along any field there.", "check_against_measurements": {"summary": "The barriers were compared with published measurements on 249 pairs, whatever face was measured and with a pair's two barriers related by its measured gap, and were 0.45 eV off for electrons and 0.53 for holes (root mean square), with the largest misses on wide gaps. Their differences between two substrates under one metal beat predicting none, though for electrons only narrowly without the gaps of over 5 eV, but those between two metals on one substrate didn't: they were 0.44 eV off against 0.38, though 70% of those measured at 0.2 eV or more had the right sign. The works were compared with those of 62 pairs, mostly from liquid drops on ceramics or glass and then raised by 28% (the median by which the solid metals' calculated surface energies exceed their liquids' measured surface tensions), and were 0.76 J/m² too high on average, most of all on nitrides, SiC and diamond, and their differences were worse than predicting none (1.04 against 0.54 J/m²). The dipole is unchecked. Where two metals' barriers were calculated to differ by 0.65 eV or more, the measured difference was typically a third of that, so a ranking of metals is the calculation's, and may not hold in real contacts. The 25 electron barriers that were calculated at 0.6 eV or less, with 1.5 eV or more for holes, were 0.5 eV too low on average. About a fifth of the library was added after this comparison: most of its magnets, ordered alloys and semimetals, every crystal of over 24 atoms, and those with Pr, Nd or a noble gas. Eleven electron barriers with those metals, seven of them Cr's, were then 0.77 eV off, or 0.43 without Cr on BN, which was 2.2 eV too low. Three more were stopped unfinished.", "properties": {"electron barrier": {"bar": "missed, with an error in a change of substrate of 0.63 eV, against a bar of 0.40 and 1.31 for predicting no change", "least_change_taken_as_resolved": "0.65 eV"}, "hole barrier": {"bar": "missed, with an error in a change of substrate of 0.80 eV, against a bar of 0.40 and 1.71 for predicting no change", "least_change_taken_as_resolved": "0.8 eV"}}, "failed": {"a barrier's change between two metals on one substrate": "an error of 0.44 eV, against a bar of 0.40 and 0.38 for predicting no change", "work of separation": "an error in a change of 1.04 J/m², against a bar of 0.45 and 0.54 for predicting no change"}}, "known_limit": "Against measurements of liquid metals on crystals with a gap, this method's works of separation did worse than predicting no change. They are those of ideal, clean faces, and can be many times the measured ones, above all on diamond, SiC and nitrides. Our DFT code often warns that a k-mesh, which is shifted off Γ, lacks the crystal's symmetry. For 107 bulk crystals with that warning, the HSE06 gaps were within 0.1 eV of VASP's. Its effect on the slabs is untested.", "warnings": ["Only those faces of SiB₃ that have small cells were tried, so it may have one of lower energy.", "Nothing tests how far the two crystals would react in time, or whether this interface could be grown. Other faces, endings or oxygen contents can give very different values."], "caution": "Some of these results are doubtful; see the notes after them.", "substrate": {"formula": "SiB3", "space_group": "Imma", "lattice_lengths_A": [8.352, 12.542, 6.2], "face": "(100)", "cells_in_the_ending": 1, "outer_planes_before_relaxing": "Si₂, B₄ at 0.5 Å, B₄ at 1.0 Å, Si₄B₈ at 1.9 Å", "on_the_relaxed_bare_face": "each element's outermost atom lies at a depth of 0.0 Å for Si and 0.6 Å for B", "hse06_gap_eV": 2.19, "r2scan_rvv10_gap_without_spin_orbit_coupling_eV": 1.53, "spin_orbit_coupling_included": false, "bare_ionisation_energy_eV": 6.42, "bare_electron_affinity_eV": 4.23}, "film": {"formula": "AuSn4", "space_group": "Ccce", "lattice_lengths_A": [6.533, 11.803, 6.516], "face": "(010)", "cells_in_the_ending": 1, "outer_planes_before_relaxing": "Au, Sn₄ at 1.5 Å (the cut goes through a plane of Au₂, and leaves it partly filled, with Au)", "on_the_relaxed_bare_face": "each element's outermost atom lies at a depth of 0.0 Å for Au and 0.8 Å for Sn", "note": "The lattice lengths are the unstrained crystal's, and the bare levels the strained film's.", "bare_work_function_eV": 4.17}, "fit": "2 cells of AuSn₄(010) on 1 of SiB₃(100), with [001] along [001], in 77.8 Å² and 232 atoms; the film is strained by −4.0% and −4.9% in the plane and +5.5% along its normal", "values": {"electron_barrier_eV": 0.65, "hole_barrier_eV": 1.53, "work_of_separation_J_per_m2": 2.58, "shortest_distance_across_A": 2.3, "interface_dipole_eV": -0.72}, "standard_errors": {}, "definitions": {"electron_barrier_eV": "The substrate's conduction edge less the Fermi level.", "hole_barrier_eV": "The Fermi level less the substrate's valence edge.", "work_of_separation_J_per_m2": "The energy to part the interface into two relaxed slabs, with the film still strained.", "shortest_distance_across_A": "The shortest distance between an atom of the substrate and one of the film.", "interface_dipole_eV": "How far joining raises the film's levels against the substrate's, from where a common vacuum level puts them."}, "search": ["the learned potential PET-MAD, with D3's dispersion, relaxed 32 placings of 2 pairs of endings, and has a work of separation of 2.52 J/m² for this one", "SiB₃ ends, before relaxing and in one cell of its face, in Si₂, B₄ at 0.5 Å, B₄ at 1.0 Å, Si₄B₈ at 1.9 Å", "AuSn₄ ends, before relaxing and in one cell of its face, in Au, Sn₄ at 1.5 Å (the cut goes through a plane of Au₂, and leaves it partly filled, with Au)"], "other_endings": ["in the same DFT with SiB₃ ending in Si, Si at 0.3 Å, B₄ at 0.8 Å, B₄ at 1.3 Å (the cut goes through a plane of Si₂, and leaves it partly filled, with Si), which ranks 0.74 J/m² behind: electron barrier 1.01 eV, hole barrier 1.18 eV, dipole −0.68 eV and work of separation 1.96 J/m², with a bare ionisation energy of 6.03 eV for SiB₃ and Au–B nearest across (its joined cell's furthest atom, of Sn, moved 2.01 Å; less sure, for a rearranged joined cell, a rearranged bare slab and a slab that may have changed form)"], "bonding": "shortest distance across 2.30 Å (Sn–B, the film's atom first); contacts within 1.17 times their covalent radii and 0.7 Å of both atoms' shortest: Sn–B 5.1 per nm² at 2.30–2.32 Å, Au–Si 7.7 per nm² at 2.47–2.56 Å, Sn–Si 5.1 per nm² at 2.71–2.82 Å", "structure": {"cell_A": [[6.2, 0.0, 0.0], [0.0, 12.542, 0.0], [0.0, 0.0, 50.4]], "symbols": "Si Si B B B B B B B B Si Si Si Si B B B B B B B B B B B B B B B B Si Si Si Si B B B B B B B B Si Si Si Si B B B B B B B B B B B B B B B B Si Si Si Si B B B B B B B B Si Si Si Si B B B B B B B B B B B B B B B B Si Si Si Si B B B B B B B B Si Si Si Si B B B B B B B B B B B B B B B B Si Si Si Si B B B B B B B B Si Si Si Si B B B B B B B B B B B B B B B B Si Si Si Si B B B B B B B B Si Si Si Si B B B B B B B B B B B B B B B B Si Si Au Sn Sn Sn Sn Sn Sn Sn Sn Au Au Sn Sn Sn Sn Sn Sn Sn Sn Au Au Sn Sn Sn Sn Sn Sn Sn Sn Au Au Sn Sn Sn Sn Sn Sn Sn Sn Au", "substrate_atoms": 192, "positions_from_the_learned_potential_A": [[5.35, 9.39, 7.0], [0.88, 3.12, 7.01], [0.81, 6.32, 7.48], [5.39, 0.05, 7.48], [5.42, 6.2, 7.48], [0.79, 12.47, 7.48], [6.11, 7.73, 7.87], [0.09, 1.46, 7.87], [0.12, 4.79, 7.88], [6.09, 11.06, 7.88], [3.09, 4.28, 8.8], [3.13, 8.27, 8.77], [3.07, 1.99, 8.78], [3.11, 10.55, 8.8], [1.49, 5.44, 8.79], [4.73, 7.1, 8.77], [1.47, 0.83, 8.77], [4.71, 11.71, 8.78], [4.81, 5.24, 8.75], [1.42, 7.29, 8.76], [4.79, 1.02, 8.75], [1.39, 11.52, 8.76], [0.05, 4.85, 9.71], [6.15, 11.12, 9.71], [6.16, 7.69, 9.7], [0.03, 1.42, 9.7], [5.25, 6.22, 10.22], [0.95, 12.49, 10.22], [0.96, 6.32, 10.22], [5.24, 0.05, 10.22], [0.4, 3.13, 10.75], [5.81, 9.4, 10.75], [2.7, 3.13, 11.05], [3.5, 9.4, 11.04], [4.06, 0.03, 11.48], [2.14, 6.3, 11.48], [2.13, 12.51, 11.48], [4.07, 6.24, 11.48], [3.08, 1.41, 12.03], [3.12, 7.68, 12.03], [3.12, 11.13, 12.02], [3.08, 4.86, 12.02], [0.02, 10.6, 12.94], [6.18, 1.94, 12.94], [0.02, 8.21, 12.94], [6.18, 4.33, 12.94], [4.52, 11.67, 12.94], [1.68, 0.87, 12.94], [4.52, 7.14, 12.94], [1.68, 5.4, 12.94], [1.71, 11.61, 12.94], [4.49, 0.93, 12.94], [1.71, 7.21, 12.94], [4.49, 5.34, 12.94], [3.12, 11.13, 13.87], [3.08, 4.86, 13.87], [3.08, 1.41, 13.87], [3.12, 7.69, 13.87], [2.14, 12.52, 14.4], [4.06, 6.25, 14.4], [4.06, 0.02, 14.4], [2.14, 6.29, 14.4], [3.49, 9.41, 14.88], [2.71, 3.14, 14.88], [5.81, 9.41, 15.18], [0.39, 3.14, 15.18], [0.96, 6.29, 15.65], [5.24, 0.02, 15.65], [5.24, 6.25, 15.65], [0.96, 12.52, 15.65], [6.18, 7.69, 16.19], [0.02, 1.41, 16.19], [0.02, 4.86, 16.19], [6.18, 11.13, 16.19], [3.12, 4.33, 17.12], [3.08, 8.21, 17.12], [3.12, 1.94, 17.12], [3.08, 10.6, 17.12], [1.42, 5.4, 17.12], [4.78, 7.14, 17.12], [1.42, 0.87, 17.12], [4.78, 11.67, 17.12], [4.81, 5.34, 17.12], [1.39, 7.21, 17.12], [4.81, 0.93, 17.12], [1.39, 11.61, 17.12], [0.02, 4.86, 18.04], [6.18, 11.13, 18.04], [6.18, 7.69, 18.04], [0.02, 1.41, 18.04], [5.24, 6.25, 18.58], [0.96, 12.52, 18.58], [0.96, 6.29, 18.58], [5.24, 0.02, 18.58], [0.39, 3.14, 19.05], [5.81, 9.41, 19.05], [2.71, 3.14, 19.36], [3.49, 9.41, 19.36], [4.06, 0.02, 19.83], [2.14, 6.29, 19.83], [2.14, 12.52, 19.83], [4.06, 6.25, 19.83], [3.08, 1.41, 20.37], [3.12, 7.69, 20.37], [3.12, 11.13, 20.37], [3.08, 4.86, 20.37], [0.02, 10.6, 21.29], [6.18, 1.94, 21.29], [0.02, 8.21, 21.29], [6.18, 4.33, 21.29], [4.52, 11.67, 21.29], [1.68, 0.87, 21.29], [4.52, 7.14, 21.29], [1.68, 5.4, 21.29], [1.71, 11.61, 21.29], [4.49, 0.93, 21.29], [1.71, 7.21, 21.29], [4.49, 5.34, 21.29], [3.12, 11.13, 22.22], [3.08, 4.86, 22.22], [3.08, 1.41, 22.22], [3.12, 7.69, 22.22], [2.14, 12.52, 22.76], [4.06, 6.25, 22.76], [4.06, 0.02, 22.76], [2.14, 6.29, 22.76], [3.49, 9.41, 23.23], [2.71, 3.14, 23.23], [5.81, 9.41, 23.53], [0.39, 3.14, 23.53], [0.96, 6.29, 24.01], [5.24, 0.02, 24.01], [5.24, 6.25, 24.01], [0.96, 12.52, 24.01], [6.18, 7.69, 24.54], [0.02, 1.41, 24.54], [0.02, 4.86, 24.54], [6.18, 11.13, 24.54], [3.12, 4.33, 25.47], [3.08, 8.21, 25.47], [3.12, 1.94, 25.47], [3.08, 10.6, 25.47], [1.42, 5.4, 25.47], [4.78, 7.14, 25.47], [1.42, 0.87, 25.47], [4.78, 11.67, 25.47], [4.81, 5.34, 25.47], [1.39, 7.21, 25.47], [4.81, 0.93, 25.47], [1.39, 11.61, 25.47], [0.02, 4.86, 26.39], [6.18, 11.13, 26.39], [6.18, 7.68, 26.39], [0.02, 1.41, 26.39], [5.24, 6.25, 26.93], [0.96, 12.51, 26.93], [0.96, 6.29, 26.93], [5.24, 0.02, 26.93], [0.39, 3.14, 27.4], [5.81, 9.41, 27.4], [2.7, 3.14, 27.69], [3.51, 9.41, 27.69], [4.05, 0.03, 28.17], [2.14, 6.3, 28.17], [2.14, 12.51, 28.17], [4.05, 6.24, 28.17], [3.06, 1.41, 28.69], [3.13, 7.69, 28.7], [3.13, 11.13, 28.71], [3.06, 4.87, 28.71], [0.01, 10.62, 29.63], [6.19, 1.93, 29.62], [0.01, 8.2, 29.62], [6.19, 4.35, 29.63], [4.54, 11.71, 29.63], [1.65, 0.84, 29.62], [4.54, 7.12, 29.63], [1.65, 5.44, 29.63], [1.71, 11.6, 29.63], [4.48, 0.95, 29.62], [1.71, 7.22, 29.62], [4.48, 5.34, 29.64], [3.15, 11.13, 30.52], [3.05, 4.86, 30.51], [3.05, 1.43, 30.49], [3.14, 7.71, 30.51], [2.23, 12.53, 31.05], [3.96, 6.25, 31.06], [3.97, 0.05, 31.05], [2.22, 6.32, 31.06], [3.39, 9.41, 31.5], [2.8, 3.14, 31.46], [3.22, 5.07, 43.4], [1.97, 0.97, 42.6], [4.47, 2.9, 42.61], [1.05, 3.74, 42.68], [5.38, 0.13, 42.66], [2.19, 12.44, 39.83], [4.27, 3.98, 39.84], [1.19, 3.05, 39.79], [5.28, 0.84, 39.78], [3.23, 1.94, 38.12], [0.13, 5.08, 38.12], [2.38, 4.18, 36.78], [4.49, 0.01, 36.35], [1.4, 0.88, 36.09], [5.37, 3.0, 36.42], [1.62, 3.51, 34.07], [4.79, 0.29, 33.16], [1.38, 12.41, 33.18], [4.47, 3.18, 33.61], [0.31, 3.12, 31.79], [3.22, 11.34, 43.4], [1.97, 7.24, 42.6], [4.47, 9.17, 42.61], [1.05, 10.01, 42.68], [5.38, 6.4, 42.66], [2.19, 6.17, 39.83], [4.27, 10.26, 39.84], [1.19, 9.32, 39.79], [5.28, 7.11, 39.78], [3.23, 8.21, 38.12], [0.13, 11.35, 38.12], [2.27, 10.34, 36.49], [4.5, 6.25, 36.21], [1.4, 7.12, 36.24], [5.41, 9.17, 36.64], [1.74, 9.45, 33.66], [4.8, 6.1, 33.18], [1.41, 6.4, 33.2], [4.61, 10.04, 34.03], [5.89, 9.38, 31.78]], "relaxed_positions_A": [[5.35, 9.39, 7.0], [0.88, 3.12, 7.01], [0.81, 6.32, 7.48], [5.39, 0.05, 7.48], [5.42, 6.2, 7.48], [0.79, 12.47, 7.48], [6.11, 7.73, 7.87], [0.09, 1.46, 7.87], [0.12, 4.79, 7.88], [6.09, 11.06, 7.88], [3.09, 4.28, 8.8], [3.13, 8.27, 8.77], [3.07, 1.99, 8.78], [3.11, 10.55, 8.8], [1.49, 5.44, 8.79], [4.73, 7.1, 8.77], [1.47, 0.83, 8.77], [4.71, 11.71, 8.78], [4.81, 5.24, 8.75], [1.42, 7.29, 8.76], [4.79, 1.02, 8.75], [1.39, 11.52, 8.76], [0.05, 4.85, 9.71], [6.15, 11.12, 9.71], [6.16, 7.69, 9.7], [0.03, 1.42, 9.7], [5.25, 6.22, 10.22], [0.95, 12.49, 10.22], [0.96, 6.32, 10.22], [5.24, 0.05, 10.22], [0.4, 3.13, 10.75], [5.81, 9.4, 10.75], [2.7, 3.13, 11.05], [3.5, 9.4, 11.04], [4.06, 0.03, 11.48], [2.14, 6.3, 11.48], [2.13, 12.51, 11.48], [4.07, 6.24, 11.48], [3.08, 1.41, 12.03], [3.12, 7.68, 12.03], [3.12, 11.13, 12.02], [3.08, 4.86, 12.02], [0.02, 10.6, 12.94], [6.18, 1.94, 12.94], [0.02, 8.21, 12.94], [6.18, 4.33, 12.94], [4.52, 11.67, 12.94], [1.68, 0.87, 12.94], [4.52, 7.14, 12.94], [1.68, 5.4, 12.94], [1.71, 11.61, 12.94], [4.49, 0.93, 12.94], [1.71, 7.21, 12.94], [4.49, 5.34, 12.94], [3.12, 11.13, 13.87], [3.08, 4.86, 13.87], [3.08, 1.41, 13.87], [3.12, 7.69, 13.87], [2.14, 12.52, 14.4], [4.06, 6.25, 14.4], [4.06, 0.02, 14.4], [2.14, 6.29, 14.4], [3.49, 9.41, 14.88], [2.71, 3.14, 14.88], [5.81, 9.41, 15.18], [0.39, 3.14, 15.18], [0.96, 6.29, 15.65], [5.24, 0.02, 15.65], [5.24, 6.25, 15.65], [0.96, 12.52, 15.65], [6.18, 7.69, 16.19], [0.02, 1.41, 16.19], [0.02, 4.86, 16.19], [6.18, 11.13, 16.19], [3.12, 4.33, 17.12], [3.08, 8.21, 17.12], [3.12, 1.94, 17.12], [3.08, 10.6, 17.12], [1.42, 5.4, 17.12], [4.78, 7.14, 17.12], [1.42, 0.87, 17.12], [4.78, 11.67, 17.12], [4.81, 5.34, 17.12], [1.39, 7.21, 17.12], [4.81, 0.93, 17.12], [1.39, 11.61, 17.12], [0.02, 4.86, 18.04], [6.18, 11.13, 18.04], [6.18, 7.69, 18.04], [0.02, 1.41, 18.04], [5.24, 6.25, 18.58], [0.96, 12.52, 18.58], [0.96, 6.29, 18.58], [5.24, 0.02, 18.58], [0.39, 3.14, 19.05], [5.81, 9.41, 19.05], [2.71, 3.14, 19.36], [3.49, 9.41, 19.36], [4.06, 0.02, 19.83], [2.14, 6.29, 19.83], [2.14, 12.52, 19.83], [4.06, 6.25, 19.83], [3.08, 1.41, 20.37], [3.12, 7.69, 20.37], [3.12, 11.13, 20.37], [3.08, 4.86, 20.37], [0.02, 10.6, 21.29], [6.18, 1.94, 21.29], [0.02, 8.21, 21.29], [6.18, 4.33, 21.29], [4.52, 11.67, 21.29], [1.68, 0.87, 21.29], [4.52, 7.14, 21.29], [1.68, 5.4, 21.29], [1.71, 11.61, 21.29], [4.49, 0.93, 21.29], [1.71, 7.21, 21.29], [4.49, 5.34, 21.29], [3.12, 11.13, 22.22], [3.08, 4.86, 22.22], [3.08, 1.41, 22.22], [3.12, 7.69, 22.22], [2.14, 12.52, 22.76], [4.06, 6.25, 22.76], [4.06, 0.02, 22.76], [2.14, 6.29, 22.76], [3.49, 9.41, 23.23], [2.71, 3.14, 23.23], [5.81, 9.41, 23.53], [0.39, 3.14, 23.53], [0.96, 6.29, 24.01], [5.24, 0.02, 24.01], [5.24, 6.25, 24.01], [0.96, 12.52, 24.01], [6.18, 7.69, 24.54], [0.02, 1.41, 24.54], [0.02, 4.86, 24.54], [6.18, 11.13, 24.54], [3.12, 4.33, 25.47], [3.08, 8.21, 25.47], [3.12, 1.94, 25.47], [3.08, 10.6, 25.47], [1.42, 5.4, 25.47], [4.78, 7.14, 25.47], [1.42, 0.87, 25.47], [4.78, 11.67, 25.47], [4.81, 5.34, 25.47], [1.39, 7.21, 25.47], [4.81, 0.93, 25.47], [1.39, 11.61, 25.47], [0.02, 4.86, 26.39], [6.18, 11.13, 26.39], [6.18, 7.69, 26.39], [0.02, 1.41, 26.39], [5.24, 6.25, 26.93], [0.96, 12.52, 26.93], [0.96, 6.29, 26.93], [5.24, 0.02, 26.93], [0.38, 3.14, 27.41], [5.82, 9.41, 27.41], [2.69, 3.14, 27.71], [3.51, 9.41, 27.71], [4.07, 0.03, 28.19], [2.13, 6.3, 28.19], [2.13, 12.51, 28.19], [4.07, 6.25, 28.19], [3.07, 1.41, 28.71], [3.13, 7.69, 28.71], [3.13, 11.13, 28.73], [3.07, 4.87, 28.73], [0.01, 10.61, 29.67], [6.19, 1.94, 29.63], [0.01, 8.21, 29.64], [6.19, 4.34, 29.66], [4.54, 11.7, 29.65], [1.66, 0.86, 29.64], [4.54, 7.13, 29.64], [1.65, 5.44, 29.65], [1.71, 11.61, 29.66], [4.49, 0.94, 29.64], [1.71, 7.22, 29.64], [4.49, 5.34, 29.66], [3.14, 11.13, 30.55], [3.06, 4.86, 30.55], [3.06, 1.44, 30.52], [3.14, 7.72, 30.53], [2.22, 12.54, 31.09], [3.97, 6.26, 31.08], [3.98, 0.05, 31.08], [2.21, 6.33, 31.08], [3.34, 9.42, 31.56], [2.85, 3.15, 31.55], [3.28, 5.05, 43.46], [2.02, 0.95, 42.66], [4.53, 2.87, 42.67], [1.11, 3.72, 42.74], [5.44, 0.1, 42.72], [2.25, 12.41, 39.89], [4.33, 3.96, 39.9], [1.24, 3.02, 39.85], [5.34, 0.82, 39.84], [3.28, 1.91, 38.18], [0.19, 5.05, 38.18], [2.4, 4.14, 36.83], [4.47, -0.04, 36.46], [1.36, 0.82, 36.25], [5.4, 2.96, 36.53], [1.64, 3.61, 34.05], [4.78, 0.27, 33.23], [1.4, 12.47, 33.26], [4.53, 3.23, 33.68], [0.31, 3.11, 31.78], [3.28, 11.32, 43.46], [2.02, 7.22, 42.66], [4.53, 9.14, 42.67], [1.11, 9.99, 42.74], [5.44, 6.38, 42.72], [2.25, 6.14, 39.89], [4.33, 10.23, 39.9], [1.24, 9.29, 39.85], [5.34, 7.09, 39.84], [3.28, 8.18, 38.18], [0.19, 11.32, 38.18], [2.29, 10.31, 36.59], [4.48, 6.22, 36.3], [1.38, 7.06, 36.35], [5.45, 9.14, 36.68], [1.68, 9.52, 33.71], [4.78, 6.18, 33.24], [1.4, 6.47, 33.24], [4.58, 9.99, 34.03], [5.89, 9.37, 31.79]], "largest_force_eV_per_A": 0.018}, "notes_on_the_results": {"warnings": ["Alone, the slab of SiB₃ has states deep in its gap, as a face that isn't fully reconstructed does. Its bare levels, the dipole and the work may therefore be far from a real surface's, and so may the line-up where the crystals hardly bond.", "The joined cell has rearranged, moving an atom of Au in AuSn₄ by 1.3 Å, and another search could end elsewhere.", "Alone, the slab of AuSn₄ has rearranged, moving an atom of Sn by 1.2 Å, much as in the joined cell. Its bare levels are that slab's, and the work is measured against it.", "In the joined cell, through much of the slab of AuSn₄, some distances between neighbours have changed by about 0.4 Å beyond any strain, so it may no longer have the structure that is named."]}, "run_times": ["structure search with the learned potential PET-MAD and D3 (232 atoms): 912 s on 16 vCPUs (AMD EPYC).", "r²SCAN+rVV10 potentials and edges of a bulk crystal in our DFT code (32 atoms): 14 s on 16 vCPUs (AMD EPYC).", "HSE06 band edges of a bulk crystal in our DFT code (32 atoms): 16 s on 16 vCPUs (Intel Xeon).", "r²SCAN+rVV10 relaxation of a slab in our DFT code, 5 runs (40 to 232 atoms): 100 to 623 s each on 16 vCPUs (AMD EPYC, Intel Xeon).", "r²SCAN+rVV10 single point of a slab in our DFT code, 2 runs (232 atoms): 319 to 393 s each on 60 vCPUs (Intel Xeon).", "r²SCAN+rVV10 single point of a slab in our DFT code, 3 runs (40 to 192 atoms): 58 to 176 s each on 16 vCPUs (AMD EPYC)."]}